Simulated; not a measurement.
{"formula": "MnFe3Co8Ga4", "space_group": "R-3m", "property": "orbital make-up of the electronic states", "method": {"name": "r²SCAN, with Löwdin's projections of the states", "program": "our DFT code", "known_error": "In our tests on 61 crystals, our DFT code and VASP agreed within 0.05 eV on a centre and 1 point on a share nine times in ten, but another choice of orbitals often changes a share by 10 to 60% of itself, and typically moves a centre by 0.1 eV, or by 0.3 for an early metal's d and 0.7 for a metal's p."}, "notes": ["Our DFT code projects the states on free atoms' orbitals, made orthogonal by Löwdin's method, and our own script averages over energy, so counts and shares are approximate.", "A shell's centre is the mean energy of the middle 80% of its filled states, over all its element's atoms, and its marks are the means around their 10% and 90% points. Its count includes its share of the bonds, so a formally empty shell has one too.", "Energies are from the Fermi level, and states are counted down to −12 eV, or −17 for Ga 4s and Ga 4p. A shell may have gaps between its marks, so its centre is a mean and needn't be a level. Weight in a distant band can pull a mark far out, and the centre too.", "Densities of states are of both spins, and are converged to about 5%, except beside narrow peaks and in dips. Those at the Fermi level are averaged over about 0.1 eV, so beside a steep edge they take in its tail.", "The rest of the states lies in shells that aren't named, such as most elements' outer s, or in no orbital, as between the atoms. Most metals' empty p shells aren't projected on, so their neighbours' counts and shares take in part of that weight.", "The remaining notes are on the crystal's structure and ground state.", "r²SCAN can give a metal moments that are too large, or that the real one lacks, and can choose the wrong order."], "structure": {"cell": {"a": 4.011, "c": 39.306}, "sites": [["Mn", "3a", 0, 0, 0], ["Fe", "3b", 0, 0, 0.5], ["Fe", "6c", 0, 0, 0.25], ["Co", "6c", 0, 0, 0.0632], ["Co", "6c", 0, 0, 0.1874], ["Co", "6c", 0, 0, 0.3117], ["Co", "6c", 0, 0, 0.4375], ["Ga", "6c", 0, 0, 0.1251], ["Ga", "6c", 0, 0, 0.3744]], "relaxed_in": "r²SCAN", "starting_structure": "a guess, made by putting other elements into another crystal's structure, and relaxing or resizing it with learned potentials"}, "values": {"filled_shells": {"Mn 3d": {"electrons_per_atom": 5.7, "centre_eV": -2.2, "lower_mark_eV": -4.3, "upper_mark_eV": -0.8}, "Fe 3d": {"electrons_per_atom": 6.6, "centre_eV": -3.08, "lower_mark_eV": -4.9, "upper_mark_eV": -1.4}, "Co 3d": {"electrons_per_atom": 7.9, "centre_eV": -1.91, "lower_mark_eV": -3.9, "upper_mark_eV": -0.5}, "Ga 4s": {"electrons_per_atom": 1.2, "centre_eV": -7.66, "lower_mark_eV": -9.6, "upper_mark_eV": -3.5}, "Ga 4p": {"electrons_per_atom": 2.8, "centre_eV": -3.9, "lower_mark_eV": -6.6, "upper_mark_eV": -1.3}}, "states_at_the_fermi_level_per_eV_per_atom": 0.42, "mean_states_per_eV_per_atom_in_ranges_from_the_fermi_level": {"−1.5 to 0 eV": 1.35, "−0.3 to 0 eV": 0.72, "0 to 0.3 eV": 0.31, "0 to 1.5 eV": 0.47}, "shares_at_the_fermi_level_percent": {"Co 3d": 69, "Ga 4p": 10, "Mn 3d": 6, "Fe 3d": 6, "Ga 4s": 1, "the rest": 7}, "states_at_the_fermi_level_per_eV_per_atom_of_its_element": {"Mn 3d": 0.42, "Fe 3d": 0.13, "Co 3d": 0.58, "Ga 4s": 0.025, "Ga 4p": 0.17}}, "ground_state": {"method": "r²SCAN", "program": "our DFT code", "energy_above_hull_meV_per_atom": 0, "magnetic_order": "ferromagnetic"}, "notes_on_the_results": {"notes": ["Within 1.5 eV of the Fermi level the density of states, per eV and atom and averaged over about 0.1 eV, is highest (2.09) at −1.35 eV. It stays above half of that from −2.53 to −0.38 eV, which reaches beyond those 1.5 eV. Within 1.5 eV of the Fermi level it is lowest (0.15) at +0.90 eV."]}, "run_times": {"this_property": ["Our DFT code, r²SCAN single point with density of states (16 atoms, 10×10×10 k-mesh, 19×19×19 k-mesh for the density of states, spin-polarised): 4.0 min on 16 vCPUs (AMD EPYC)."]}}